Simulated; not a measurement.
{"reaction": "Si(CH3)3(N(CH3)2) + Si(NH2)(OSiH3)3 → Si(CH3)3(NHSi(OSiH3)3) + HN(CH3)2", "site": "Si(NH2)(OSiH3)3 stands for an amino group on oxide. The surface is silicon oxynitride.", "what": "Exchange. It breaks Si–N and H–N, and makes Si–N and H–N.", "about": "In area-selective deposition, unwanted growth often starts at a few sites or flaws of the surface that should stay bare. This is one first reaction at such a site, of a precursor, a fragment of one, an inhibitor, a co-reactant or a by-product. The second reactant is a small molecule that stands for one site of a surface, and its other groups only cap the bonds that would go on into the solid. It's free in the gas, so it lacks the solid's stiffness, crowding and neighbouring sites, and a cap that bends round and binds can set a value or a trend. Each molecule is taken as a monomer, though some dimerise, as many of Al's do. The entropies and rates are those of two free molecules, so they don't give a chance of sticking to a surface. The reaction was listed by rule, so the same pair may react faster in another way, and its molecules may never have been made. A complex may be held by a cap, and needn't be the lowest. Formulas show which atoms were joined at the start, and no multiple bonds.", "method": {"program": "PySCF 2.15.1, in Gaussian basis sets with density fitting. Elements beyond Kr have scalar-relativistic core potentials, and lighter ones no relativity.", "search": "The learned potential OrbMol-v2 searched each molecule's shapes, conformers and spins. It sought the path from random guesses with the bonds half made, and by drawing the free molecules together, and followed each saddle down on both sides. Isomers of one complex are taken to interconvert freely.", "structures": "The lowest few forms of each molecule and the lowest path's saddles were relaxed in ωB97X-D3(BJ), in def2-TZVP with def2-SVP on C and H. So were that path's intermediates, and the reactants' complex and the deepest one where the potential binds them by over 34 kJ/mol, in one whole spin. That functional also gave the harmonic vibrations (by finite differences), the dipoles, the Mayer bond orders and the Hirshfeld charges, whose free atoms are spherical, spin-restricted Hartree–Fock ones.", "energies": "Single points on those structures in def2-TZVPD, with no counterpoise correction. ωB97M-V is the main method, and each molecule has the spin that is lowest in it. Open shells are unrestricted, and so is a singlet saddle, pair's complex or molecule with a partly filled d shell, where ωB97X-D3(BJ) finds that lower. Those states were tested for stability only in that functional, from which the others start. The d⁰ molecules of Cr, Ru and Os were tested too, unless a doubt says otherwise, but are taken as open shells only where all four functionals prefer that by 8 kJ/mol or more, since exact exchange favours it. Other singlet molecules are restricted and untested. r²SCAN has no exact exchange, and usually puts barriers too low. Spin–orbit coupling is left out, but for the levels of free O, OH and halogen atoms, which are from separate first-order PBE0 runs in our DFT code.", "thermal_terms": "Ideal gases at 1 bar, of rigid rotors with unscaled harmonic vibrations, each in one conformer. The entropy of modes under about 100 cm⁻¹ is damped by Grimme's formula. All the methods share these terms.", "rates": "Transition-state theory from the free reactants over each saddle, with Eckart's tunnelling. That is in series with their meeting, as hard spheres 5 Å across, and with the products' parting, by detailed balance with such a meeting (or for a single product, with its falling apart at kT/h). They're forward rates, in the limit of high pressure, with any complex in a steady state. An error of 10 kJ/mol changes one eightfold at 300 °C. The shared entropies' error can be tenfold too, and isn't in the spread."}, "known_errors": ["Against measurements on small molecules, ωB97M-V missed three of our five marks. Its reaction enthalpies are off by 7 kJ/mol on average (8%) in 27 cases with no transition metal, which passed, and by 20 (24%) in 14 with one, which missed. Its 16 rates of abstraction are off threefold on average, which passed. Its 12 other rates are off twentyfold, and their changes between like cases by 106%, which missed. The worst are its only two of transition metals: Ti(NMe2)4 with NH3 is ten million times too slow, for no known reason, and Fe(CO)4 with H2, which changes spin, 20,000 times too fast. Its 20 activation energies are off by 7 kJ/mol (42%), which missed. In that order CCSD(T), which lacks that Ti case, is off by 6%, 16%, elevenfold, eightfold and 21%. Four more cases have no calculated rate. Nearly all the rates are of silanes and germanes, and none is of Mo, W, Ru, Rh or Ir, nor of an exchange between centres, a silylation, an addition to an oxo or a transfer of O.", "In 47 random cases with a rate, most of them small, a separate search from other random starts gave one over ten times higher in 1 (2%), by 300,000 times, and over ten times lower in 2.", "DFT refines only the potential's lowest saddle for a stage, unless that fails. ", "No site's model was checked against a measurement on a surface. So a small difference between two sites may be chance."], "molecules": {"Si(CH3)3(N(CH3)2)": {"spin": "singlet", "reacting_bonds": ["Si–N 1.74 Å, order 1.07"], "charges_e": ["Si +0.41"], "dipole_D": 0.31, "symmetry_number": 1}, "Si(NH2)(OSiH3)3": {"spin": "singlet", "reacting_bonds": ["H–N 1.01 Å, order 0.93"], "dipole_D": 1.16, "symmetry_number": 1}, "Si(CH3)3(NHSi(OSiH3)3)": {"spin": "singlet", "reacting_bonds": ["Si–N 1.75 Å, order 1.01"], "charges_e": ["Si +0.43"], "dipole_D": 1.21, "symmetry_number": 1}, "HN(CH3)2": {"spin": "singlet", "reacting_bonds": ["H–N 1.01 Å, order 0.98"], "dipole_D": 1.07, "symmetry_number": 1}}, "reaction_enthalpy_at_298_K_kJ_mol": {"ωB97M-V": -21.0, "PW6B95-D3(BJ)": -24.6, "PBE0-D3(BJ)": -23.6, "r²SCAN-D4": -21.2, "range": "3.6 kJ/mol, 16% of their mean size", "signs": "agree"}, "of_which_zero_point_kJ_mol": 3.3, "reaction_entropy_at_298_K_J_mol_K": -27.2, "ωB97M-V_reaction_free_energy_at_1_bar_kJ_mol": {"100 °C": -10.5, "200 °C": -7.2, "300 °C": -3.8, "400 °C": -0.2}, "paths": [{"whole_spin": "singlet", "tries": 224, "path": "The lowest found. A lower one may exist.", "stages": [{"saddle_between": "the reactants' complex and the products' complex, by descents on the potential, whose saddle is like this one", "imaginary_mode_cm-1": "136i", "enthalpy_over_the_free_reactants_at_298_K_kJ_mol": {"ωB97M-V": 97.1, "PW6B95-D3(BJ)": 99.1, "PBE0-D3(BJ)": 92.9, "r²SCAN-D4": 94.7, "range": "6.2 kJ/mol, 6% of their mean size", "signs": "agree"}, "of_which_zero_point_kJ_mol": 10.3, "entropy_at_298_K_J_mol_K": -229.7, "parting": ["Si–N 1.91 Å, order 0.73", "H–N 1.69 Å, order 0.16"], "forming": ["Si–N 2.42 Å, order 0.33", "H–N 1.06 Å, order 0.80"], "charge_on_the_first_reactants_atoms_e": 0.34, "structure_Å": "C 0.00 0.00 0.00; H 0.58 0.77 0.53; H 0.45 -0.19 -0.99; H 0.02 -0.93 0.60; N -1.39 0.46 -0.16; C -2.24 -0.56 -0.79; H -2.21 -1.49 -0.20; H -3.28 -0.20 -0.83; H -1.90 -0.77 -1.81; Si -1.57 2.21 -0.90; C -3.34 2.71 -1.27; H -3.57 3.65 -0.76; H -3.50 2.84 -2.36; H -4.07 1.97 -0.91; C -0.35 3.48 -0.29; H 0.25 3.87 -1.12; H -0.88 4.30 0.21; H 0.34 3.06 0.46; C -0.90 1.78 -2.63; H -1.49 1.03 -3.17; H -0.93 2.70 -3.23; H 0.15 1.45 -2.62; N -2.40 2.22 1.37; H -1.82 0.75 0.76; H -3.38 2.49 1.39; Si -1.57 2.63 2.75; O -1.31 4.22 3.05; Si -1.51 5.14 4.39; H -2.95 5.22 4.77; H -0.73 4.60 5.53; H -1.03 6.51 4.07; O -2.24 2.07 4.16; Si -3.15 0.71 4.30; H -2.50 -0.45 3.62; H -3.29 0.39 5.74; H -4.50 0.89 3.71; O -0.08 1.91 2.66; Si 0.93 1.40 3.84; H 2.18 0.92 3.19; H 1.26 2.50 4.78; H 0.33 0.27 4.60"}], "lowest_complexes_found": [{"what": "the products' complex", "enthalpy_over_the_free_reactants_at_298_K_kJ_mol": {"ωB97M-V": -52.4, "PW6B95-D3(BJ)": -56.0, "PBE0-D3(BJ)": -58.8, "r²SCAN-D4": -53.6, "range": "6.4 kJ/mol, 12% of their mean size", "signs": "agree"}, "entropy_at_298_K_J_mol_K": -192.9, "parting": ["Si–N 4.23 Å, order 0.00", "H–N 3.51 Å, order 0.00"], "forming": ["Si–N 1.74 Å, order 1.03", "H–N 1.01 Å, order 0.97"], "charge_on_the_first_reactants_atoms_e": 0.14}, {"what": "the reactants' complex", "enthalpy_over_the_free_reactants_at_298_K_kJ_mol": {"ωB97M-V": -32.0, "PW6B95-D3(BJ)": -32.8, "PBE0-D3(BJ)": -35.4, "r²SCAN-D4": -32.0, "range": "3.4 kJ/mol, 10% of their mean size", "signs": "agree"}, "entropy_at_298_K_J_mol_K": -202.5, "parting": ["Si–N 1.75 Å, order 0.95", "H–N 1.02 Å, order 0.91"], "forming": ["Si–N 3.93 Å, order 0.00", "H–N 2.07 Å, order 0.04"], "charge_on_the_first_reactants_atoms_e": 0.08}]}], "rates": {"°C": [100, 200, 300, 400], "log10_rate_constant_cm3_per_molecule_and_s": {"ωB97M-V": [-32.1, -29.1, -27.1, -25.7], "PW6B95-D3(BJ)": [-32.3, -29.3, -27.3, -25.9], "PBE0-D3(BJ)": [-31.5, -28.6, -26.7, -25.4], "r²SCAN-D4": [-31.7, -28.8, -26.9, -25.5], "range": [0.8, 0.7, 0.6, 0.5]}, "ωB97M-V_log10_chance_per_collision": [-22.5, -19.5, -17.6, -16.2], "ωB97M-V_limited_at_300_°C_by": "a saddle", "ωB97M-V_tunnelling_factor_at_the_highest_saddle": [1.0, 1.0, 1.0, 1.0]}, "run_times": ["search over shapes, conformers and spins, with the learned potential OrbMol-v2, 3 runs (10 to 22 atoms): 25 to 74 s each on 4 vCPUs (AMD EPYC, Intel Xeon).", "ωB97X-D3(BJ) relaxations and vibrations, and single points in four functionals, in PySCF (22 atoms): 660 s on 8 vCPUs (AMD EPYC).", "ωB97X-D3(BJ) relaxations and vibrations, and single points in four functionals, in PySCF (19 atoms): 1,183 s on 16 vCPUs (AMD EPYC).", "search over shapes, conformers and spins, with the learned potential OrbMol-v2 (31 atoms): 125 s on 16 vCPUs (Intel Xeon).", "ωB97X-D3(BJ) relaxations and vibrations, and single points in four functionals, in PySCF (31 atoms): 2,613 s on 32 vCPUs (AMD EPYC).", "ωB97X-D3(BJ) relaxations and vibrations, and single points in four functionals, in PySCF (10 atoms): 95 s on 4 vCPUs (AMD EPYC).", "search for a reaction's path, with the learned potential OrbMol-v2, 2 runs (41 atoms): 2,298 to 2,536 s each on 16 vCPUs (AMD EPYC).", "ωB97X-D3(BJ) saddle search and vibrations, and single points in four functionals, in PySCF (41 atoms): 5,779 s on 32 vCPUs (AMD EPYC).", "ωB97X-D3(BJ) relaxation of a complex, its vibrations, and single points in four functionals, in PySCF, 2 runs (41 atoms): 7,107 to 7,797 s each on 32 vCPUs (AMD EPYC)."]}